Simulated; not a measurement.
{"material": "C2/m AlNbO₄(001) on P4₂/nmc ZrO₂(101)", "family": "junctions of semiconductors and insulators", "design": {"substrate": "ZrO2 P4_2/nmc", "film": "AlNbO4", "fit": 1}, "method": "One abrupt interface between two stoichiometric slabs in vacuum, at 0 K, with the film strained to the substrate. Each crystal was relaxed beforehand in r²SCAN+rVV10 in VASP. The learned potential PET-MAD ranked its faces and endings, and with D3 chose the arrangement, and but for a ferromagnet set the film's thinning and inner displacements and each slab's far face, which DFT holds as they are. r²SCAN+rVV10 in our DFT code (PAW, 480 eV, dipole correction) relaxed up to 6 Å on each side of the interface, and the same atoms of each slab alone, for up to three pairs of endings. The values are those of the pair with the highest work of separation less what its two cuts cost in the potential. Band edges are those of the unstrained bulk crystals in HSE06, plus any spin–orbit shift from r²SCAN in VASP, lined up by the atoms' potentials in each slab's middle, and followed to the interface along any field there.", "check_against_measurements": {"summary": "The valence offsets were compared with published measurements on 103 pairs, whatever face was measured, and the conduction offsets on 40, many of them derived from measured gaps. They were 0.91 and 0.93 eV off (root mean square). Half of the valence offsets were within 0.38 eV, but 19 missed by over 1 eV, and the worst by 3.9 eV. Sorted afterwards, those with a face that is said to be made neutral by a partly filled plane, or with a warning of a field, did no better than predicting no change, and those with a gap of over 6 eV were about 1.2 eV off. The work and the dipole are unchecked. About a fifth of the library was added after this comparison: most of its magnets, ordered alloys and semimetals, every crystal of over 24 atoms, and those with Pr, Nd or a noble gas.", "properties": {"valence offset": {"bar": "missed, with a mean error in a change of 0.92 eV, against a bar of 0.35 and 1.76 for predicting no change", "least_change_taken_as_resolved": "0.95 eV"}, "conduction offset": {"bar": "missed, with a mean error in a change of 0.70 eV, against a bar of 0.35 and 1.42 for predicting no change", "least_change_taken_as_resolved": "0.95 eV"}}}, "known_limit": "Our DFT code often warns that a k-mesh, which is shifted off Γ, lacks the crystal's symmetry. For 107 bulk crystals with that warning, the HSE06 gaps were within 0.1 eV of VASP's. Its effect on the slabs is untested.", "warnings": ["Nothing tests whether the two crystals would react, or whether this interface could be grown. Other faces, endings or oxygen contents can give very different values."], "substrate": {"formula": "ZrO2", "space_group": "P4_2/nmc", "lattice_lengths_A": [3.596, 3.596, 5.201], "face": "(101)", "cells_in_the_ending": 1, "outer_planes_before_relaxing": "O₂, Zr₂ at 0.9 Å, O₂ at 1.6 Å, O₂ at 3.1 Å", "hse06_gap_eV": 5.69, "spin_orbit_coupling_included": true, "bare_ionisation_energy_eV": 8.24, "bare_electron_affinity_eV": 2.55}, "film": {"formula": "AlNbO4", "space_group": "C2/m", "lattice_lengths_A": [12.107, 3.755, 6.469], "face": "(001)", "cells_in_the_ending": 1, "outer_planes_before_relaxing": "AlO₂, NbO at 0.5 Å, O at 2.1 Å, O at 2.4 Å", "hse06_gap_eV": 5.12, "spin_orbit_coupling_included": true, "bare_ionisation_energy_eV": 8.39, "bare_electron_affinity_eV": 3.27}, "fit": "2 cells of AlNbO₄(001) on 2 of ZrO₂(101), with [010] along [010], in 45.5 Å² and 156 atoms; the film is strained by +4.5% and −4.2% in the plane and +0.1% along its normal", "values": {"valence_offset_eV": 0.2, "conduction_offset_eV": -0.38, "work_of_separation_J_per_m2": 1.75, "shortest_distance_across_A": 2.02, "interface_dipole_eV": 0.34, "alignment": "straddling (type I), with the lower conduction edge in AlNbO₄ and the higher valence edge in AlNbO₄"}, "standard_errors": {}, "definitions": {"valence_offset_eV": "The film's valence edge less the substrate's.", "conduction_offset_eV": "The film's conduction edge less the substrate's.", "work_of_separation_J_per_m2": "The energy to part the interface into two relaxed slabs, with the film still strained.", "shortest_distance_across_A": "The shortest distance between an atom of the substrate and one of the film.", "interface_dipole_eV": "How far joining raises the film's levels against the substrate's, from where a common vacuum level puts them."}, "search": ["the learned potential PET-MAD, with D3's dispersion, relaxed 32 placings, and has a work of separation of 1.71 J/m² for this one", "ZrO₂ ends, before relaxing and in one cell of its face, in O₂, Zr₂ at 0.9 Å, O₂ at 1.6 Å, O₂ at 3.1 Å", "AlNbO₄ ends, before relaxing and in one cell of its face, in AlO₂, NbO at 0.5 Å, O at 2.1 Å, O at 2.4 Å"], "other_endings": [], "bonding": "shortest distance across 2.02 Å (Al–O, the film's atom first); contacts within 1.17 times their covalent radii and 0.7 Å of both atoms' shortest: Al–O 4.4 per nm² at 2.02 Å, Nb–O 4.4 per nm² at 2.09 Å, O–Zr 8.8 per nm² at 2.19–2.39 Å", "structure": {"cell_A": [[3.596, 0.0, 0.0], [0.0, 12.646, 0.0], [0.0, 0.0, 51.2]], "symbols": "O O Zr Zr O O O O Zr Zr O O O O Zr Zr O O O O Zr Zr O O O O Zr Zr O O O O Zr Zr O O O O Zr Zr O O O O Zr Zr O O O O Zr Zr O O O O Zr Zr O O O O Zr Zr O O O O Zr Zr O O O O Zr Zr O O O O Zr Zr O O O O Al O Nb O O Nb O Al O O O O Al O Nb O O Nb O Al O O O O Al O Nb O O Nb O Al O O O O Al O Nb O O Nb O Al O O O O Al O Nb O O Nb O Al O O O O Al O Nb O O Nb O Al O O", "substrate_atoms": 84, "positions_from_the_learned_potential_A": [[1.78, 5.76, 6.77], [0.0, 2.26, 6.98], [0.02, 4.58, 7.72], [1.79, 1.31, 7.6], [1.8, 3.7, 8.29], [3.59, 0.11, 8.55], [1.79, 1.54, 9.68], [0.0, 4.3, 9.95], [0.0, 0.29, 10.6], [1.8, 3.41, 10.54], [1.8, 5.74, 11.17], [3.59, 2.17, 11.45], [1.8, 3.61, 12.63], [0.0, 0.02, 12.93], [0.0, 2.33, 13.52], [1.8, 5.49, 13.52], [1.8, 1.47, 14.11], [0.0, 4.21, 14.41], [1.8, 5.66, 15.59], [0.0, 2.07, 15.89], [0.0, 4.37, 16.48], [1.8, 1.21, 16.48], [1.8, 3.52, 17.07], [0.0, 6.25, 17.36], [1.8, 1.38, 18.55], [0.0, 4.11, 18.84], [0.0, 0.09, 19.44], [1.8, 3.26, 19.44], [1.8, 5.56, 20.03], [0.0, 1.97, 20.32], [1.81, 3.43, 21.49], [0.07, 6.14, 21.82], [3.43, 2.11, 22.39], [1.87, 5.29, 22.4], [1.64, 1.3, 22.99], [3.55, 3.95, 23.31], [1.81, 5.49, 24.44], [3.32, 1.8, 24.81], [3.22, 4.09, 25.36], [1.47, 1.0, 25.41], [1.44, 3.26, 25.93], [3.51, 5.92, 26.27], [1.78, 12.08, 6.77], [0.0, 8.58, 6.98], [0.02, 10.9, 7.72], [1.79, 7.64, 7.6], [1.8, 10.02, 8.29], [3.59, 6.44, 8.55], [1.79, 7.86, 9.68], [0.0, 10.62, 9.95], [0.0, 6.61, 10.6], [1.8, 9.74, 10.54], [1.8, 12.07, 11.17], [3.59, 8.49, 11.45], [1.8, 9.93, 12.63], [0.0, 6.35, 12.93], [0.0, 8.65, 13.52], [1.8, 11.81, 13.52], [1.8, 7.79, 14.11], [0.0, 10.53, 14.41], [1.8, 11.98, 15.59], [0.0, 8.39, 15.89], [0.0, 10.7, 16.48], [1.8, 7.53, 16.48], [1.8, 9.84, 17.07], [0.0, 12.57, 17.36], [1.8, 7.7, 18.55], [0.0, 10.44, 18.84], [0.0, 6.42, 19.44], [1.8, 9.58, 19.44], [1.8, 11.88, 20.03], [0.0, 8.3, 20.32], [1.79, 9.76, 21.49], [3.52, 12.46, 21.82], [0.16, 8.43, 22.39], [1.71, 11.61, 22.4], [1.95, 7.62, 22.99], [0.05, 10.28, 23.31], [1.78, 11.82, 24.44], [0.27, 8.12, 24.81], [0.38, 10.41, 25.35], [2.12, 7.33, 25.41], [2.15, 9.58, 25.93], [0.08, 12.24, 26.27], [0.9, 5.73, 44.43], [2.7, 3.42, 44.39], [0.9, 3.91, 44.13], [0.9, 1.73, 44.34], [0.9, 7.5, 43.87], [0.9, 3.94, 42.33], [0.9, 7.4, 42.08], [0.9, 3.82, 40.55], [2.7, 3.2, 40.34], [0.9, 7.48, 40.23], [0.9, 1.58, 40.0], [0.9, 5.62, 39.98], [0.9, 3.62, 38.28], [0.9, 7.64, 38.24], [0.9, 1.76, 38.03], [2.7, 6.02, 37.85], [0.9, 5.4, 37.65], [0.9, 1.91, 36.21], [0.9, 5.24, 35.86], [0.9, 1.76, 34.42], [0.9, 7.45, 34.22], [0.9, 5.4, 34.04], [2.7, 5.84, 33.83], [0.9, 3.53, 33.8], [0.91, 1.55, 32.16], [0.96, 5.57, 32.08], [2.76, 6.02, 31.85], [2.77, 3.99, 31.6], [0.97, 3.3, 31.48], [3.01, 6.28, 30.05], [1.11, 2.91, 29.75], [2.96, 5.87, 28.3], [1.26, 5.12, 28.34], [1.3, 3.14, 27.94], [3.1, 3.63, 27.69], [2.25, 7.6, 27.57], [2.69, 12.06, 44.43], [0.9, 9.74, 44.39], [2.7, 10.23, 44.13], [2.7, 8.05, 44.34], [2.69, 1.18, 43.87], [2.7, 10.26, 42.33], [2.69, 1.08, 42.08], [2.7, 10.15, 40.55], [0.9, 9.52, 40.34], [2.7, 1.16, 40.23], [2.7, 7.9, 40.0], [2.7, 11.94, 39.98], [2.7, 9.95, 38.28], [2.7, 1.31, 38.24], [2.7, 8.08, 38.03], [0.9, 12.34, 37.85], [2.7, 11.72, 37.65], [2.7, 8.24, 36.21], [2.7, 11.56, 35.86], [2.7, 8.08, 34.42], [2.7, 1.13, 34.22], [2.7, 11.72, 34.04], [0.9, 12.16, 33.83], [2.7, 9.85, 33.8], [2.69, 7.87, 32.16], [2.64, 11.89, 32.08], [0.84, 12.34, 31.85], [0.82, 10.31, 31.59], [2.62, 9.63, 31.48], [0.58, 12.61, 30.05], [2.49, 9.23, 29.75], [0.63, 12.19, 28.3], [2.34, 11.44, 28.35], [2.29, 9.46, 27.94], [0.49, 9.96, 27.69], [1.34, 1.27, 27.57]], "relaxed_positions_A": [[1.78, 5.76, 6.77], [0.0, 2.26, 6.98], [0.02, 4.58, 7.72], [1.79, 1.31, 7.6], [1.8, 3.7, 8.29], [3.59, 0.11, 8.55], [1.79, 1.54, 9.68], [0.0, 4.3, 9.95], [0.0, 0.29, 10.6], [1.8, 3.41, 10.54], [1.8, 5.74, 11.17], [3.59, 2.17, 11.45], [1.8, 3.61, 12.63], [0.0, 0.02, 12.93], [0.0, 2.33, 13.52], [1.8, 5.49, 13.52], [1.8, 1.47, 14.11], [0.0, 4.21, 14.41], [1.8, 5.66, 15.59], [0.0, 2.07, 15.89], [0.0, 4.37, 16.48], [1.8, 1.21, 16.48], [1.8, 3.52, 17.07], [0.0, 6.25, 17.36], [1.8, 1.38, 18.55], [0.0, 4.11, 18.84], [0.0, 0.09, 19.44], [1.8, 3.26, 19.44], [1.8, 5.56, 20.03], [0.0, 1.97, 20.32], [1.8, 3.43, 21.5], [0.07, 6.15, 21.82], [3.44, 2.12, 22.39], [1.87, 5.3, 22.4], [1.65, 1.3, 23.0], [3.54, 3.97, 23.3], [1.81, 5.49, 24.45], [3.34, 1.82, 24.81], [3.24, 4.11, 25.35], [1.49, 1.02, 25.41], [1.46, 3.28, 25.93], [3.51, 5.94, 26.26], [1.78, 12.08, 6.77], [0.0, 8.58, 6.98], [0.02, 10.9, 7.72], [1.79, 7.64, 7.6], [1.8, 10.02, 8.29], [3.59, 6.44, 8.55], [1.79, 7.86, 9.68], [0.0, 10.62, 9.95], [0.0, 6.61, 10.6], [1.8, 9.74, 10.54], [1.8, 12.07, 11.17], [3.59, 8.49, 11.45], [1.8, 9.93, 12.63], [0.0, 6.35, 12.93], [0.0, 8.65, 13.52], [1.8, 11.81, 13.52], [1.8, 7.79, 14.11], [0.0, 10.53, 14.41], [1.8, 11.98, 15.59], [0.0, 8.39, 15.89], [0.0, 10.7, 16.48], [1.8, 7.53, 16.48], [1.8, 9.84, 17.07], [0.0, 12.57, 17.36], [1.8, 7.7, 18.55], [0.0, 10.44, 18.84], [0.0, 6.42, 19.44], [1.8, 9.58, 19.44], [1.8, 11.88, 20.03], [0.0, 8.3, 20.32], [1.8, 9.75, 21.5], [3.53, 12.47, 21.82], [0.15, 8.44, 22.39], [1.72, 11.62, 22.4], [1.95, 7.62, 23.0], [0.05, 10.29, 23.3], [1.79, 11.82, 24.45], [0.26, 8.14, 24.81], [0.36, 10.43, 25.35], [2.1, 7.34, 25.41], [2.14, 9.6, 25.93], [0.08, 12.27, 26.26], [0.9, 5.71, 44.44], [2.69, 3.39, 44.39], [0.9, 3.88, 44.13], [0.9, 1.71, 44.35], [0.9, 7.48, 43.88], [0.9, 3.91, 42.34], [0.9, 7.38, 42.08], [0.9, 3.8, 40.55], [2.7, 3.17, 40.34], [0.9, 7.46, 40.23], [0.9, 1.55, 40.0], [0.9, 5.59, 39.99], [0.9, 3.6, 38.28], [0.9, 7.61, 38.25], [0.9, 1.73, 38.04], [2.69, 5.99, 37.86], [0.9, 5.37, 37.66], [0.9, 1.89, 36.22], [0.9, 5.21, 35.87], [0.9, 1.74, 34.43], [0.9, 7.43, 34.23], [0.9, 5.37, 34.05], [2.7, 5.81, 33.84], [0.9, 3.51, 33.8], [0.91, 1.52, 32.16], [0.96, 5.53, 32.08], [2.76, 5.98, 31.86], [2.77, 3.96, 31.62], [0.97, 3.28, 31.5], [3.01, 6.24, 30.05], [1.11, 2.93, 29.75], [2.99, 5.88, 28.29], [1.27, 5.12, 28.31], [1.32, 3.16, 27.94], [3.12, 3.65, 27.7], [2.24, 7.61, 27.58], [2.69, 12.03, 44.44], [0.9, 9.71, 44.39], [2.69, 10.2, 44.13], [2.69, 8.03, 44.35], [2.69, 1.15, 43.88], [2.7, 10.24, 42.34], [2.69, 1.06, 42.08], [2.7, 10.12, 40.55], [0.9, 9.5, 40.34], [2.7, 1.13, 40.23], [2.7, 7.88, 40.0], [2.7, 11.91, 39.99], [2.7, 9.92, 38.28], [2.7, 1.29, 38.25], [2.7, 8.06, 38.04], [0.9, 12.32, 37.86], [2.69, 11.69, 37.66], [2.7, 8.21, 36.22], [2.69, 11.54, 35.87], [2.7, 8.06, 34.43], [2.7, 1.11, 34.23], [2.7, 11.7, 34.05], [0.9, 12.13, 33.84], [2.7, 9.83, 33.8], [2.69, 7.85, 32.16], [2.63, 11.86, 32.08], [0.84, 12.31, 31.86], [0.82, 10.28, 31.62], [2.62, 9.6, 31.5], [0.59, 12.57, 30.05], [2.48, 9.25, 29.75], [0.61, 12.2, 28.29], [2.32, 11.45, 28.31], [2.28, 9.48, 27.94], [0.48, 9.97, 27.7], [1.35, 1.29, 27.58]], "largest_force_eV_per_A": 0.063}, "run_times": ["structure search with the learned potential PET-MAD and D3 (156 atoms): 479 s on 16 vCPUs (AMD EPYC).", "r²SCAN+rVV10 potentials and edges of a bulk crystal in our DFT code, 2 runs (6 to 12 atoms): 4 to 6 s each on 16 vCPUs (AMD EPYC).", "HSE06 band edges of a bulk crystal in our DFT code, 2 runs (6 to 12 atoms): 6 to 10 s each on 16 vCPUs (AMD EPYC).", "r²SCAN+rVV10 relaxation of a slab in our DFT code, 3 runs (72 to 156 atoms): 54 to 312 s each on 16 vCPUs (AMD EPYC).", "r²SCAN+rVV10 single point of a slab in our DFT code, 3 runs (72 to 156 atoms): 18 to 116 s each on 16 vCPUs (AMD EPYC)."]}